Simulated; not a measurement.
{"property": "nucleation of a metal on a surface: a small cluster, flat against heaped", "metal": "Mg", "atoms": 3, "substrate": "monolayer WSe₂", "series": ["Mg clusters on monolayer WSe₂, by the number of atoms", "Clusters of 3 atoms on monolayer WSe₂, by the metal", "Clusters of 3 Mg atoms, by the substrate"], "slab": "It's one free-standing layer. Its cell has 48 atoms.", "method": "Plane-wave PAW DFT, with a dipole correction, a 2×2 k-mesh and 0.03 eV of Gaussian smearing, from which the energies are extrapolated to none. r²SCAN+rVV10 (cutoff 450 eV) chose the structures. PBEsol (420 eV) and rev-vdW-DF2 (420 eV) relaxed those again wherever they give a value, with no wider search. Each of these has its own lattice constant. In the DFT code each final energy had a search for lower electronic states with collinear spins, which doesn't try every magnetic order. There is no spin–orbit, zero-point or thermal term, and no vibrations were calculated. The free atom is in each method's lowest state, which needn't be the real atom's.", "search": "The learned potentials PET-MAD-S v1.6.0 and PET-OMat-S v1.0.0 (with D3) and a third one relaxed 370 random, grown and altered starts, and any that split or came within 4.3 Å of its periodic image was dropped. r²SCAN+rVV10 at 450 eV on a 1×1 k-mesh shifted off Γ began to relax 16 of their low structures, and went on with 11, of which 4 had the full settings. A potential also chose some of the relaxations' steps, but every structure here ends on DFT's own forces (at most 0.06 eV/Å, or 0.08 in the other relaxed methods).", "definitions": "A cluster is heaped if an atom sits on top of others, or stands over 1.2 Å above one and clearly further from the slab, so an upright one counts. Any other is called flat, and can be tilted, puckered or even three-dimensional. Either may be a saddle. One under which a bond of the slab has parted counts apart, as reacted. Reactions, alloying and defects weren't searched for. But for their difference, the energies are of the lower of flat and heaped, and a positive binding is a gain.", "known_errors": "This method missed our own marks against measurements. In r²SCAN+rVV10, dimers' binding on metals had a median error of 47% (0.09 eV; always guessing the measured median gives 34%), too strong in 6 of 14, with the right sign in 10 of 11 changes over 0.1 eV. Lone atoms' binding, nearly all on metals, had a median error of 26% (0.53 eV; always guessing the measured median gives 15%), too strong in 21 of 26, with the right sign in 48 of 62 changes over 0.1 eV. Whether the flat cluster of six is the lower gave the observed wetting in 50 of 59 pairs, and wrongly said 'wets' in 9 and 'does not wet' in 0, while guessing that metals alone are wetted gets 50. No nitride, silica or passivated face was among these. A search of twice the effort from another seed, on 25 random pairs of this sort, ended over 0.1 eV lower for 8 of 129 structures and as much higher for 1 (by at most 1.2 eV, or 11% of that one's binding against free atoms). It found 6 forms that the first hadn't, and missed 3. With a denser mesh (and a metal one layer thicker) or a wider sheet, the binding per atom of 12 clusters of four against free atoms moved by at most 0.09 eV (2%). Heaped less flat moved by at most 0.11 eV (10% of its mean size), but for one case whose new search missed the lowest heap, by 2.0 eV.", "doubts": ["Some of these results are doubtful; see the notes after them."], "note": "Its heaped form is an upright chain, and not a compact mound.", "energies_eV": {"heaped less flat, for the whole cluster (positive if flat is lower)": {"r²SCAN+rVV10": 0.96, "PBEsol": 1.03, "rev-vdW-DF2": 0.85}, "binding per atom, against lone adatoms": {"r²SCAN+rVV10": 0.36, "PBEsol": 0.36, "rev-vdW-DF2": 0.23}, "binding of the last atom, against a lone adatom": {"r²SCAN+rVV10": 0.71, "PBEsol": 0.71, "rev-vdW-DF2": 0.46}, "energy per atom over the bulk metal": {"r²SCAN+rVV10": 1.19, "PBEsol": 1.06, "rev-vdW-DF2": 0.88}, "binding per atom, against free atoms": {"r²SCAN+rVV10": 0.62, "PBEsol": 0.66, "rev-vdW-DF2": 0.49}}, "agreement_on_the_sign": {"heaped less flat, for the whole cluster (positive if flat is lower)": "all 3 methods agree", "binding per atom, against lone adatoms": "all 3 methods agree"}, "changes_of_form": ["Of the heaped structures that r²SCAN+rVV10 followed, 6 became flat. So the one that is given may be barely stable, or a saddle."], "structures_in_r²SCAN+rVV10": {"surface_cell_ang": [[13.2, 0.0], [6.6, 11.43]], "flat": {"shape": "planar", "raised_atoms": 0, "distances_between_neighbours_ang": [3.07, 3.07, 3.08], "each_atom's_nearest_in_the_slab_ang": ["Se 2.94, Se 3.09, Se 3.09", "Se 2.94, Se 3.09, Se 3.09", "Se 2.94, Se 3.09, Se 3.09"], "heights_over_the_clean_slab's_highest_atom_but_H_ang": [2.39, 2.39, 2.39], "largest_move_of_a_slab_atom_but_H_ang": 0.05, "bader_charge_e": 1.51, "atoms'_Hirshfeld_moments_muB": [0.0, 0.0, 0.0], "moment_of_the_cell_muB": 0.0, "highest_filled_and_lowest_empty_level_on_the_mesh_from_the_vacuum_eV": [-4.18, -3.28], "binding_within_the_cluster_lifted_off_and_frozen_eV": 0.59, "binding_of_that_frozen_cluster_to_the_slab_eV": 1.27, "distance_to_its_periodic_image_ang": 10.1, "atoms_from_its_middle_ang": ["Mg 1.54 -0.89 0.00", "Mg -1.54 -0.89 0.00", "Mg 0.00 1.77 0.00"], "nearest_slab_atoms_ang": ["Se 0.00 0.00 -2.34", "Se 1.64 2.87 -2.38", "Se 3.30 -0.01 -2.38", "Se -3.31 -0.01 -2.38", "Se -1.66 -2.86 -2.38", "Se 1.66 -2.86 -2.38", "Se -1.65 2.87 -2.38"]}, "heaped": {"shape": "a line", "raised_atoms": 2, "distances_between_neighbours_ang": [3.04, 3.22], "each_atom's_nearest_in_the_slab_ang": ["Se 5.45", "Se 8.53", "Se 2.82, Se 2.82, Se 2.83"], "heights_over_the_clean_slab's_highest_atom_but_H_ang": [5.14, 8.35, 2.1], "largest_move_of_a_slab_atom_but_H_ang": 0.03, "atoms'_Hirshfeld_moments_muB": [-0.1, -0.2, 0.0], "moment_of_the_cell_muB": 0.0, "highest_filled_and_lowest_empty_level_on_the_mesh_from_the_vacuum_eV": [-3.34, -3.0], "binding_within_the_cluster_lifted_off_and_frozen_eV": 0.24, "binding_of_that_frozen_cluster_to_the_slab_eV": 0.67, "distance_to_its_periodic_image_ang": 13.2, "atoms_from_its_middle_ang": ["Mg 0.00 0.00 -0.06", "Mg 0.02 0.04 3.16", "Mg -0.01 -0.04 -3.10"], "nearest_slab_atoms_ang": ["Se -1.67 0.92 -5.17", "Se 1.65 0.92 -5.17", "Se -0.01 -1.96 -5.17"]}}, "lone_adatom": {"binding_against_the_free_atom_eV": {"r²SCAN+rVV10": 0.26, "PBEsol": 0.3, "rev-vdW-DF2": 0.26}, "in_r²SCAN+rVV10": {"each_atom's_nearest_in_the_slab_ang": ["Se 3.09, Se 3.09, Se 3.09"], "heights_over_the_clean_slab's_highest_atom_but_H_ang": [2.44], "largest_move_of_a_slab_atom_but_H_ang": 0.02, "bader_charge_e": 0.48, "atoms'_Hirshfeld_moments_muB": [0.0], "moment_of_the_cell_muB": 0.0, "highest_filled_and_lowest_empty_level_on_the_mesh_from_the_vacuum_eV": [-4.45, -3.4]}}, "free_atom's_unpaired_electrons": {"r²SCAN+rVV10": 0.0, "PBEsol": 0.0, "rev-vdW-DF2": 0.0, "HSE06+D3(BJ)": 0.0}, "bulk_metal_cohesive_energy_eV": {"r²SCAN+rVV10": 1.82, "PBEsol": 1.72, "rev-vdW-DF2": 1.37}, "clean_slab_in_r²SCAN+rVV10": {"band_edges_from_the_vacuum_on_a_3x3_mesh_through_Gamma_eV": [-5.35, -3.64]}, "other_runs": "Those of the lone adatom, the clean slab and the other references are in this pair's record of two atoms, and each smaller cluster's in its own.", "notes_on_the_results": {"doubts": ["The program questioned the state or energy of the lone adatom in HSE06+D3(BJ) (dispersion_reference_change), the heaped cluster in r²SCAN+rVV10 (density_in_vacuum), the heaped cluster in PBEsol (density_in_vacuum) and the heaped cluster in rev-vdW-DF2 (density_in_vacuum)."]}, "run_times": ["relaxations with a learned potential, and not DFT, 4 runs (51 atoms): 1 to 9 s each on one shared H100.", "search for a cluster's structures on the learned potential PET-MAD-S v1.6.0 (51 atoms): 213 s on 8 vCPUs (Intel Xeon).", "search for a cluster's structures on the learned potential PET-OMat-S v1.0.0 (51 atoms): 157 s on 8 vCPUs (AMD EPYC).", "r²SCAN+rVV10 points of a first look at a cluster, in the DFT code, 6 runs (51 atoms): 131 to 320 s each on 8 vCPUs (AMD EPYC, AMD EPYC 9755, Intel Xeon).", "r²SCAN+rVV10 points of a first look at a cluster (first steps chosen on PET-MAD-S v1.6.0, corrected to them), in the DFT code, 4 runs (51 atoms): 131 to 563 s each on 8 vCPUs (AMD EPYC, AMD EPYC 9755, Intel Xeon).", "r²SCAN+rVV10 points of a first look at a cluster (first steps chosen on PET-OMat-S v1.0.0, corrected to them), in the DFT code, 6 runs (51 atoms): 127 to 221 s each on 8 vCPUs (AMD EPYC, AMD EPYC 9755, Intel Xeon).", "r²SCAN+rVV10 points that relax a cluster (first steps chosen on PET-MAD-S v1.6.0, corrected to them), in the DFT code, 2 runs (51 atoms): 91 to 1,052 s each on 8 vCPUs (AMD EPYC, Intel Xeon).", "r²SCAN+rVV10 points that relax a cluster, in the DFT code, 5 runs (51 atoms): 90 to 718 s each on 8 vCPUs (AMD EPYC, Intel Xeon).", "r²SCAN+rVV10 points that relax a cluster (first steps chosen on PET-OMat-S v1.0.0, corrected to them), in the DFT code, 3 runs (51 atoms): 279 to 426 s each on 8 vCPUs (Intel Xeon).", "r²SCAN+rVV10 points that relax a cluster, with the search for lower states, in the DFT code, 3 runs (51 atoms): 358 to 1,473 s each on 16 vCPUs (AMD EPYC, Intel Xeon).", "r²SCAN+rVV10 points that relax a cluster, with the search for lower states (first steps chosen on PET-OMat-S v1.0.0, corrected to them), in the DFT code (51 atoms): 286 s on 16 vCPUs (AMD EPYC).", "PBEsol points that relax a cluster, with the search for lower states (first steps chosen on PET-OMat-S v1.0.0, corrected to them), in the DFT code (51 atoms): 469 s on 16 vCPUs (Intel Xeon).", "rev-vdW-DF2 points that relax a cluster, with the search for lower states (first steps chosen on PET-OMat-S v1.0.0, corrected to them), in the DFT code (51 atoms): 271 s on 16 vCPUs (Intel Xeon).", "r²SCAN+rVV10 single points of a cluster lifted off its slab, with the search for lower states, in the DFT code, 2 runs (3 atoms): 123 to 153 s each on 8 vCPUs (Intel Xeon).", "PBEsol points that relax a cluster, with the search for lower states, in the DFT code (51 atoms): 368 s on 16 vCPUs (Intel Xeon).", "rev-vdW-DF2 points that relax a cluster, with the search for lower states, in the DFT code (51 atoms): 237 s on 16 vCPUs (AMD EPYC)."]}